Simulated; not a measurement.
{"material": "P6₃/mmc Ti(10-10) on P-3m1 SnS₂(0001)", "family": "metals on semiconductors and insulators", "design": {"substrate": "SnS2", "film": "Ti", "fit": 1}, "method": "One abrupt interface between two stoichiometric slabs in vacuum, at 0 K, with the film strained to the substrate. Indices are on the axes of each space group's standard setting. Each crystal was relaxed beforehand in r²SCAN+rVV10 in VASP. The learned potential PET-MAD ranked its faces and endings, and with D3 chose the arrangement, and but for magnetic metals and some other magnets set the film's thinning and inner displacements and each slab's far face, which DFT holds as they are. r²SCAN+rVV10 in our DFT code (PAW, 480 eV, dipole correction) relaxed up to 6 Å on each side of the interface, and the same atoms of each slab alone, for up to three pairs of endings. The values are those of the pair with the highest work of separation less the cost of its two cuts, which is the potential's less what the bare slabs gain in DFT. Band edges are those of the unstrained bulk crystals in HSE06, plus any spin–orbit shift from r²SCAN in VASP, lined up by the atoms' potentials in each slab's middle, and followed to the interface along any field there.", "check_against_measurements": {"summary": "The barriers were compared with published measurements on 249 pairs, whatever face was measured and with a pair's two barriers related by its measured gap, and were 0.45 eV off for electrons and 0.53 for holes (root mean square), with the largest misses on wide gaps. Their differences between two substrates under one metal beat predicting none, though for electrons only narrowly without the gaps of over 5 eV, but those between two metals on one substrate didn't: they were 0.44 eV off against 0.38, though 70% of those measured at 0.2 eV or more had the right sign. The works were compared with those of 62 pairs, mostly from liquid drops on ceramics or glass and then raised by 28% (the median by which the solid metals' calculated surface energies exceed their liquids' measured surface tensions), and were 0.76 J/m² too high on average, most of all on nitrides, SiC and diamond, and their differences were worse than predicting none (1.04 against 0.54 J/m²). The dipole is unchecked. Where two metals' barriers were calculated to differ by 0.65 eV or more, the measured difference was typically a third of that, so a ranking of metals is the calculation's, and may not hold in real contacts. The 25 electron barriers that were calculated at 0.6 eV or less, with 1.5 eV or more for holes, were 0.5 eV too low on average. About a fifth of the library was added after this comparison: most of its magnets, ordered alloys and semimetals, every crystal of over 24 atoms, and those with Pr, Nd or a noble gas. Eleven electron barriers with those metals, seven of them Cr's, were then 0.77 eV off, or 0.43 without Cr on BN, which was 2.2 eV too low. Three more were stopped unfinished.", "properties": {"electron barrier": {"bar": "missed, with an error in a change of substrate of 0.63 eV, against a bar of 0.40 and 1.31 for predicting no change", "least_change_taken_as_resolved": "0.65 eV"}, "hole barrier": {"bar": "missed, with an error in a change of substrate of 0.80 eV, against a bar of 0.40 and 1.71 for predicting no change", "least_change_taken_as_resolved": "0.8 eV"}}, "failed": {"a barrier's change between two metals on one substrate": "an error of 0.44 eV, against a bar of 0.40 and 0.38 for predicting no change", "work of separation": "an error in a change of 1.04 J/m², against a bar of 0.45 and 0.54 for predicting no change"}}, "known_limit": "Against measurements of liquid metals on crystals with a gap, this method's works of separation did worse than predicting no change. They are those of ideal, clean faces, and can be many times the measured ones, above all on diamond, SiC and nitrides.", "warnings": ["Nothing tests how far the two crystals would react in time, or whether this interface could be grown. Other faces, endings or oxygen contents can give very different values."], "caution": "Some of these results are doubtful; see the notes after them.", "substrate": {"formula": "SnS2", "space_group": "P-3m1", "lattice_lengths_A": [3.664, 3.664, 5.928], "face": "(0001)", "cells_in_the_ending": 1, "outer_planes_before_relaxing": "S, Sn at 1.5 Å, S at 2.9 Å", "on_the_relaxed_bare_face": "each element's outermost atom lies at a depth of 0.0 Å for S and 1.5 Å for Sn", "hse06_gap_eV": 2.28, "r2scan_rvv10_gap_without_spin_orbit_coupling_eV": 1.69, "spin_orbit_coupling_included": true, "bare_ionisation_energy_eV": 7.31, "bare_electron_affinity_eV": 5.03}, "film": {"formula": "Ti", "space_group": "P6_3/mmc", "lattice_lengths_A": [2.93, 2.93, 4.638], "face": "(10-10)", "cells_in_the_ending": 1, "outer_planes_before_relaxing": "Ti, Ti at 0.8 Å, Ti at 2.5 Å", "note": "The lattice lengths are the unstrained crystal's, and the bare levels the strained film's.", "bare_work_function_eV": 3.92}, "fit": "7 cells of Ti(10-10) on 8 of SnS₂(0001), with [1-211] along [5-4-10], in 93.0 Å² and 166 atoms; the film is strained by +1.0% and −3.2% in the plane and +1.3% along its normal", "values": {"electron_barrier_eV": 0.96, "hole_barrier_eV": 1.32, "work_of_separation_J_per_m2": 4.36, "shortest_distance_across_A": 2.29, "interface_dipole_eV": -2.07}, "standard_errors": {}, "definitions": {"electron_barrier_eV": "The substrate's conduction edge less the Fermi level.", "hole_barrier_eV": "The Fermi level less the substrate's valence edge.", "work_of_separation_J_per_m2": "The energy to part the interface into two relaxed slabs, with the film still strained.", "shortest_distance_across_A": "The shortest distance between an atom of the substrate and one of the film.", "interface_dipole_eV": "How far joining raises the film's levels against the substrate's, from where a common vacuum level puts them."}, "search": ["the learned potential PET-MAD, with D3's dispersion, relaxed 32 placings, and has a work of separation of 4.58 J/m² for this one", "SnS₂ ends, before relaxing and in one cell of its face, in S, Sn at 1.5 Å, S at 2.9 Å", "Ti ends, before relaxing and in one cell of its face, in Ti, Ti at 0.8 Å, Ti at 2.5 Å"], "other_endings": [], "bonding": "shortest distance across 2.29 Å (Ti–S, the film's atom first); contacts within 1.17 times their covalent radii and 0.7 Å of both atoms' shortest: Ti–S 36.6 per nm² at 2.29–3.02 Å", "structure": {"cell_A": [[-1.832, 9.519, 0.0], [-9.16, -3.173, 0.0], [0.0, 0.0, 48.0]], "symbols": "S Sn S S Sn S S Sn S S Sn S S Sn S S Sn S S Sn S S Sn S S Sn S S Sn S S Sn S S Sn S S Sn S S Sn S S Sn S S Sn S S Sn S S Sn S S Sn S S Sn S S Sn S S Sn S S Sn S S Sn S S Sn S S Sn S S Sn S S Sn S S Sn S S Sn S S Sn S S Sn S Ti Ti Ti Ti Ti Ti Ti Ti Ti Ti Ti Ti Ti Ti Ti Ti Ti Ti Ti Ti Ti Ti Ti Ti Ti Ti Ti Ti Ti Ti Ti Ti Ti Ti Ti Ti Ti Ti Ti Ti Ti Ti Ti Ti Ti Ti Ti Ti Ti Ti Ti Ti Ti Ti Ti Ti Ti Ti Ti Ti Ti Ti Ti Ti Ti Ti Ti Ti Ti Ti", "substrate_atoms": 96, "positions_from_the_learned_potential_A": [[-5.49, 1.06, 6.62], [-7.33, 0.0, 8.09], [-7.33, 2.12, 9.55], [-5.5, 1.06, 12.55], [-7.33, -0.0, 14.01], [-7.33, 2.12, 15.47], [-5.5, 1.06, 18.47], [-7.33, -0.0, 19.94], [-7.33, 2.12, 21.4], [-5.53, 1.07, 24.5], [-7.34, -0.1, 25.92], [-7.75, 1.9, 28.51], [-7.33, 4.23, 6.62], [-9.16, 3.18, 8.09], [-9.16, 5.29, 9.55], [-7.33, 4.23, 12.55], [-9.16, 3.17, 14.01], [-9.16, 5.29, 15.47], [-7.33, 4.23, 18.47], [-9.16, 3.17, 19.94], [-9.16, 5.29, 21.4], [-7.34, 4.21, 24.56], [-9.29, 3.2, 25.89], [-8.65, 5.49, 28.52], [-1.83, 1.06, 6.62], [-3.66, 0.0, 8.09], [-3.66, 2.12, 9.55], [-1.83, 1.06, 12.55], [-3.66, -0.0, 14.01], [-3.66, 2.12, 15.47], [-1.83, 1.06, 18.47], [-3.66, -0.0, 19.94], [-3.66, 2.12, 21.4], [-1.85, 1.11, 24.34], [-3.62, -0.06, 25.79], [-3.74, 1.77, 29.31], [-3.66, 4.23, 6.62], [-5.49, 3.18, 8.09], [-5.5, 5.29, 9.55], [-3.66, 4.23, 12.55], [-5.5, 3.17, 14.01], [-5.5, 5.29, 15.47], [-3.66, 4.23, 18.47], [-5.5, 3.17, 19.94], [-5.5, 5.29, 21.4], [-3.68, 4.22, 24.39], [-5.45, 3.18, 25.97], [-5.59, 4.81, 29.32], [-5.49, 7.41, 6.62], [-7.33, 6.35, 8.09], [-5.5, -1.05, 9.55], [-5.5, 7.4, 12.55], [-7.33, 6.35, 14.01], [-5.5, -1.06, 15.47], [-5.5, 7.4, 18.47], [-7.33, 6.35, 19.94], [-5.5, -1.06, 21.4], [-5.47, 7.44, 24.19], [-7.25, 6.47, 25.78], [-5.82, -0.87, 29.32], [-7.33, -2.11, 6.62], [-9.16, -3.17, 8.09], [-9.16, -1.05, 9.55], [-7.33, -2.12, 12.55], [0.0, 0.0, 14.01], [-9.16, -1.06, 15.47], [-7.33, -2.12, 18.47], [0.0, 0.0, 19.94], [-9.16, -1.06, 21.4], [-7.33, -2.14, 24.32], [-1.85, 9.51, 25.75], [-8.78, -1.26, 29.26], [-9.16, 1.06, 6.62], [-1.83, 3.18, 8.09], [-1.83, 5.29, 9.55], [-9.16, 1.06, 12.55], [-1.83, 3.17, 14.01], [-1.83, 5.29, 15.47], [-9.16, 1.06, 18.47], [-1.83, 3.17, 19.94], [-1.83, 5.29, 21.4], [-9.15, 1.05, 24.48], [-1.87, 3.17, 25.87], [-1.83, 5.65, 29.25], [-1.83, 7.41, 6.62], [-3.66, 6.35, 8.09], [-3.66, 8.46, 9.55], [-1.83, 7.4, 12.55], [-3.66, 6.35, 14.01], [-3.66, 8.46, 15.47], [-1.83, 7.4, 18.47], [-3.66, 6.35, 19.94], [-3.66, 8.46, 21.4], [-1.86, 7.41, 24.27], [-3.71, 6.41, 25.73], [-3.49, 8.72, 29.34], [-7.31, -1.05, 41.38], [-0.89, 1.89, 40.53], [-8.23, 0.09, 38.95], [-1.81, 3.03, 38.07], [-7.31, -1.03, 36.41], [-0.9, 1.91, 35.52], [-8.2, 0.06, 33.84], [-1.59, 3.32, 32.61], [-7.33, -1.06, 31.24], [-1.57, 1.49, 30.44], [-3.65, 1.67, 41.38], [-6.39, 1.44, 40.53], [-4.57, 2.81, 38.95], [-7.31, 2.58, 38.07], [-3.65, 1.69, 36.41], [-6.39, 1.46, 35.52], [-4.61, 2.83, 34.03], [-7.67, 2.35, 32.41], [-3.84, 1.95, 31.78], [-6.06, 1.46, 30.06], [-7.31, 6.2, 41.38], [-10.05, 5.97, 40.53], [-6.4, -2.17, 38.95], [-9.14, -2.41, 38.07], [-7.31, 6.22, 36.41], [-10.06, 5.99, 35.52], [-6.42, -2.13, 33.82], [-9.16, -2.39, 32.96], [-7.21, 6.48, 30.3], [-10.31, 5.94, 30.04], [-1.82, -0.6, 41.38], [-4.56, -0.83, 40.53], [-2.74, 0.55, 38.95], [-5.48, 0.31, 38.07], [-1.82, -0.58, 36.41], [-4.56, -0.81, 35.52], [-2.73, 0.48, 33.79], [-5.5, 0.34, 32.96], [-3.31, 8.48, 31.77], [-3.84, -0.5, 30.45], [-5.48, 3.94, 41.38], [-8.22, 3.7, 40.53], [-6.4, 5.08, 38.95], [-9.14, 4.84, 38.07], [-5.48, 3.96, 36.41], [-8.23, 3.72, 35.52], [-6.43, 5.0, 33.99], [-8.84, 5.06, 32.43], [-5.78, 4.14, 31.59], [-8.14, 3.72, 30.0], [-1.82, 6.66, 41.38], [-4.56, 6.42, 40.53], [-2.74, 7.8, 38.95], [-5.48, 7.56, 38.07], [-1.82, 6.68, 36.41], [-4.56, 6.44, 35.52], [-2.65, 7.81, 34.05], [-5.65, 7.31, 32.65], [-1.42, 6.27, 31.5], [-4.18, 6.53, 30.21], [-9.14, 1.22, 41.38], [-2.72, 4.16, 40.53], [-10.06, 2.36, 38.95], [-3.64, 5.3, 38.07], [-9.14, 1.24, 36.41], [-2.73, 4.18, 35.52], [-10.03, 2.45, 34.0], [-3.64, 5.31, 32.86], [-9.24, 0.91, 30.18], [-3.14, 3.94, 30.25]], "relaxed_positions_A": [[-5.49, 1.06, 6.62], [-7.33, 0.0, 8.09], [-7.33, 2.12, 9.55], [-5.5, 1.06, 12.55], [-7.33, 0.0, 14.01], [-7.33, 2.12, 15.47], [-5.5, 1.06, 18.47], [-7.33, 0.0, 19.94], [-7.33, 2.12, 21.4], [-5.54, 1.06, 24.46], [-7.35, -0.11, 25.88], [-7.79, 1.87, 28.56], [-7.33, 4.23, 6.62], [-9.16, 3.18, 8.09], [-9.16, 5.29, 9.55], [-7.33, 4.23, 12.55], [-9.16, 3.17, 14.01], [-9.16, 5.29, 15.47], [-7.33, 4.23, 18.47], [-9.16, 3.17, 19.94], [-9.16, 5.29, 21.4], [-7.34, 4.2, 24.48], [-9.27, 3.2, 25.86], [-8.59, 5.48, 28.59], [-1.83, 1.06, 6.62], [-3.66, 0.0, 8.09], [-3.66, 2.12, 9.55], [-1.83, 1.06, 12.55], [-3.66, 0.0, 14.01], [-3.66, 2.12, 15.47], [-1.83, 1.06, 18.47], [-3.66, 0.0, 19.94], [-3.66, 2.12, 21.4], [-1.87, 1.11, 24.38], [-3.66, -0.05, 25.81], [-3.77, 1.83, 29.31], [-3.66, 4.23, 6.62], [-5.49, 3.18, 8.09], [-5.5, 5.29, 9.55], [-3.66, 4.23, 12.55], [-5.5, 3.17, 14.01], [-5.5, 5.29, 15.47], [-3.66, 4.23, 18.47], [-5.5, 3.17, 19.94], [-5.5, 5.29, 21.4], [-3.68, 4.22, 24.42], [-5.49, 3.17, 25.93], [-5.51, 4.85, 29.4], [-5.49, 7.41, 6.62], [-7.33, 6.35, 8.09], [-5.5, -1.05, 9.55], [-5.5, 7.4, 12.55], [-7.33, 6.35, 14.01], [-5.5, -1.06, 15.47], [-5.5, 7.4, 18.47], [-7.33, 6.35, 19.94], [-5.5, -1.06, 21.4], [-5.45, 7.45, 24.21], [-7.25, 6.44, 25.74], [-5.85, -0.87, 29.39], [-7.33, -2.11, 6.62], [-9.16, -3.17, 8.09], [-9.16, -1.05, 9.55], [-7.33, -2.12, 12.55], [0.0, 0.0, 14.01], [-9.16, -1.06, 15.47], [-7.33, -2.12, 18.47], [0.0, 0.0, 19.94], [-9.16, -1.06, 21.4], [-7.34, -2.16, 24.3], [-1.85, 9.5, 25.78], [-8.74, -1.28, 29.36], [-9.16, 1.06, 6.62], [-1.83, 3.18, 8.09], [-1.83, 5.29, 9.55], [-9.16, 1.06, 12.55], [-1.83, 3.17, 14.01], [-1.83, 5.29, 15.47], [-9.16, 1.06, 18.47], [-1.83, 3.17, 19.94], [-1.83, 5.29, 21.4], [-9.17, 1.04, 24.46], [-1.86, 3.18, 25.91], [-1.7, 5.73, 29.39], [-1.83, 7.41, 6.62], [-3.66, 6.35, 8.09], [-3.66, 8.46, 9.55], [-1.83, 7.4, 12.55], [-3.66, 6.35, 14.01], [-3.66, 8.46, 15.47], [-1.83, 7.4, 18.47], [-3.66, 6.35, 19.94], [-3.66, 8.46, 21.4], [-1.88, 7.41, 24.29], [-3.71, 6.4, 25.77], [-3.5, 8.73, 29.31], [-7.3, -1.09, 41.5], [-0.88, 1.85, 40.65], [-8.22, 0.05, 39.07], [-1.8, 2.99, 38.19], [-7.3, -1.07, 36.53], [-0.89, 1.87, 35.64], [-8.22, 0.04, 33.95], [-1.63, 3.21, 32.75], [-7.32, -1.09, 31.35], [-1.6, 1.54, 30.38], [-3.64, 1.63, 41.5], [-6.38, 1.4, 40.65], [-4.56, 2.77, 39.07], [-7.3, 2.54, 38.19], [-3.64, 1.65, 36.53], [-6.38, 1.42, 35.64], [-4.63, 2.8, 34.08], [-7.61, 2.32, 32.5], [-3.86, 1.84, 31.82], [-6.08, 1.51, 30.06], [-7.3, 6.16, 41.5], [-10.04, 5.93, 40.65], [-6.39, -2.21, 39.07], [-9.13, -2.45, 38.19], [-7.3, 6.18, 36.53], [-10.05, 5.95, 35.64], [-6.39, -2.17, 33.95], [-9.1, -2.45, 33.12], [-7.18, 6.46, 30.36], [-10.34, 5.84, 30.04], [-1.8, -0.64, 41.5], [-4.54, -0.87, 40.65], [-2.72, 0.51, 39.07], [-5.46, 0.27, 38.19], [-1.8, -0.61, 36.53], [-4.55, -0.85, 35.64], [-2.72, 0.51, 33.93], [-5.5, 0.31, 33.11], [-3.37, 8.72, 31.81], [-3.82, -0.5, 30.4], [-5.47, 3.9, 41.5], [-8.21, 3.67, 40.65], [-6.39, 5.04, 39.07], [-9.13, 4.81, 38.19], [-5.47, 3.92, 36.53], [-8.21, 3.68, 35.64], [-6.38, 4.99, 34.08], [-8.82, 5.06, 32.5], [-5.78, 4.18, 31.67], [-8.21, 3.68, 30.1], [-1.8, 6.62, 41.5], [-4.54, 6.39, 40.65], [-2.72, 7.76, 39.07], [-5.46, 7.53, 38.19], [-1.8, 6.64, 36.53], [-4.55, 6.4, 35.64], [-2.66, 7.75, 34.08], [-5.62, 7.36, 32.77], [-1.47, 6.36, 31.68], [-4.15, 6.6, 30.31], [-9.13, 1.18, 41.5], [-2.71, 4.12, 40.65], [-10.05, 2.32, 39.07], [-3.63, 5.26, 38.19], [-9.13, 1.2, 36.53], [-2.72, 4.14, 35.64], [-10.06, 2.39, 34.09], [-3.63, 5.27, 33.01], [-9.23, 0.91, 30.31], [-3.09, 3.96, 30.31]], "largest_force_eV_per_A": 0.039}, "notes_on_the_results": {"warnings": ["The joined cell has rearranged, moving an atom of S in SnS₂ by 2.1 Å, and another search could end elsewhere.", "The crystals have begun to react or mix, and the values include that. These atoms have lost at least half of their shortest bonds to their own crystal, and are bonded to the other: 8 S of SnS₂ (from Sn to Ti)."]}, "run_times": ["structure search with the learned potential PET-MAD and D3 (166 atoms): 590 s on 16 vCPUs (AMD EPYC).", "r²SCAN+rVV10 potentials and edges of a bulk crystal in our DFT code (3 atoms): 4 s on 16 vCPUs (AMD EPYC).", "HSE06 band edges of a bulk crystal in our DFT code (3 atoms): 7 s on 16 vCPUs (Intel Xeon).", "r²SCAN+rVV10 relaxation of a slab in our DFT code, 3 runs (70 to 166 atoms): 38 to 773 s each on 16 vCPUs (AMD EPYC).", "r²SCAN+rVV10 single point of a slab in our DFT code (166 atoms): 302 s on 60 vCPUs (Intel Xeon).", "r²SCAN+rVV10 single point of a slab in our DFT code, 2 runs (70 to 96 atoms): 82 to 148 s each on 16 vCPUs (AMD EPYC)."]}